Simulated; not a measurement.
{"formula": "V13Mo2", "space_group": "P-1", "property": "magnetic ground state among collinear orders", "method": {"name": "r²SCAN", "program": "dft", "known_error": "On metals of V to Ni other than oxides and halides in our tests, it told rightly whether a magnet has a net moment or is an antiferromagnet in 82 of 96, made strong magnets' net moments 14% too large on average, and gave moments to 13 of 22 that have no magnetic order. Its competing phases and elements may have used any of our builds. Put on one zero, their energies agreed within 0.13 meV per atom in nine of ten, but about one magnetic run in fifty ended in another state."}, "notes": ["The moments are spins alone, and a site's is that within a sphere whose radius is about 0.4 of its atom's shortest bond.", "A label such as V1 counts that element's sites, in the structure's order.", "The polarisation is averaged over about 0.1 eV.", "Moments that are too large can reverse the polarisation's sign, as they do in iron.", "In our tests r²SCAN made most magnetic metals' net moments too large, a few by over half. A weak moment can be several times too large, and even a large one may not be real."], "caution": "Some of these results are doubtful; see the notes after them.", "structure": {"cell": {"a": 4.984, "b": 6.786, "c": 6.78, "alpha": 65.67, "beta": 81.35, "gamma": 81.68}, "sites": [["V", "1a", 0, 0, 0], ["V", "2i", 0.0674, 0.7367, 0.3999], ["V", "2i", 0.2025, 0.1993, 0.2003], ["V", "2i", 0.2668, 0.941, 0.5988], ["V", "2i", 0.3262, 0.6673, 0.9963], ["V", "2i", 0.4083, 0.3975, 0.397], ["V", "2i", 0.4723, 0.1347, 0.8016], ["Mo", "2i", 0.1344, 0.4656, 0.7951]], "relaxed_in": "r²SCAN", "starting_structure": "a guess, made by putting other elements into another crystal's structure, and relaxing or resizing it with learned potentials"}, "values": {"magnetic_order": "ferrimagnetic", "kind_of_order_is_decided_in_this_method": false, "net_moment_μB_per_formula_unit": 1.27, "magnetisation_T": 0.072, "site_moments_μB": {"V1": 1.02, "V2": -0.39, "V3": 0.85, "V4": -0.58, "V5": -0.32, "V6": 0.86, "V7": -0.37, "Mo": -0.05}, "spin_polarisation_at_fermi_level_percent": 1, "list_of_orders": [{"order": "the ground state's order (spins opposed in none of the V4–V4 pairs at 2.56 Å, all of the V3–V4 pairs at 2.58 Å, none of the V7–V7 pairs at 2.58 Å, all of the V1–V5 pairs at 2.59 Å and none of the V4–V5 pairs at 2.59 Å)", "energy_meV_per_magnetic_atom": 0}, {"order": "spins opposed in all of the V4–V4 pairs at 2.56 Å, none of the V7–V7 pairs at 2.58 Å, none of the V1–V5 pairs at 2.59 Å and all of the V4–V5 pairs at 2.59 Å (0.3 to 0.9 μB on only 85% of the V)", "energy_meV_per_magnetic_atom": 14.5}, {"order": "spins opposed in all of the V4–V4 pairs at 2.56 Å, none of the V3–V4 pairs at 2.58 Å and none of the V7–V7 pairs at 2.58 Å (0.2 to 0.8 μB on only 85% of the V)", "energy_meV_per_magnetic_atom": 15.5}]}, "ground_state": {"method": "r²SCAN", "program": "dft", "energy_above_hull_meV_per_atom": 5}, "notes_on_the_results": {"notes": ["By their coarse meshes of k-points, the list's energies can be several meV off.", "The magnetic order is undecided, since the lowest states are too close to rank with confidence. One of them has opposed spins and no net moment, and the values are for another. Spins are parallel out to 2.56 Å, and opposed in all of the V3–V4 pairs at 2.58 Å and in all of the V4–V6 pairs at 2.60 Å. That leaves out the V atoms with smaller moments.", "This is the lowest state found from 47 collinear starts. The list's distances and energies, per magnetic atom, are from rougher runs with fewer k-points, on the structure relaxed from parallel spins. Some spins of a parallel start turned over by themselves, so there is no relaxed parallel state to compare with. The list leaves out further states, from +15.6 up. The atoms that count as magnetic here are 54% of the V."]}}